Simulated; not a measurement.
{"series": "Adsorption of HfCl4 on TiN(111), beyond DFT", "what_changes": "how the surface is ended", "about": "These values are gathered from the members' own records, and the series may have further members that aren't given here. A pair of members is compared in the methods that have both. The methods disagree on it if two put it in opposite orders, each by more than any stated margin, and it's otherwise too close to tell if one is within that margin. Signs are counted likewise. A percentage is null where the mean size is within the margin. Agreement between methods doesn't show that they're right.", "quantities": [{"quantity": "adsorption energy, in eV", "methods_and_checks": ["Plane-wave PAW DFT, with one adsorbate in a periodic slab's cell. A learned potential proposed the poses, r²SCAN+rVV10 relaxed the best, and the other functionals took its lowest structure, which they relaxed again on metals and left as it was elsewhere, so another form may be lower in them. Each value is for the lowest structure found in which the adsorbate stays whole, counted from the clean slab and the free adsorbate, and is negative for binding. A member that reacted in every start, or in effect in its lowest structure, is missing. Reactions weren't searched for and no barrier was calculated, so a member with no remark on a lower product may be only metastable too. Members can also differ in their cell, as each one's coverage shows, and unlike surfaces in their slab's thickness and in how fully they're ended. The methods beyond DFT are single points on r²SCAN+rVV10's structures. The RPA takes the whole slab and PBEsol's orbitals, and rSE adds renormalised single excitations. A CCSD(T)-corrected value is RPA+rSE's on the slab, or failing that r²SCAN+rVV10's, plus CCSD(T)'s difference from it on a capped cluster."], "members": [{"member": "TiN(111), with a full layer of NH in the places of the next N", "note": "1.1 per nm²; Hf bonded to the surface's N at 2.28 Å, hydrogen-bonded; in r²SCAN+rVV10 its class is unchecked against measurements; in RPA its class is unchecked against measurements", "RPA": -1.37, "r²SCAN+rVV10": -1.57, "rev-vdW-DF2": -1.31, "vdW-DF2": -0.56}, {"member": "TiN(111), with a full layer of O in the places of the next N", "note": "1.1 per nm²; no bond to the surface; the search also met a lower product of a reaction, at -1.64 eV in r²SCAN+rVV10; in r²SCAN+rVV10 its class is unchecked against measurements; in RPA its class is unchecked against measurements", "RPA": -0.43, "r²SCAN+rVV10": -0.49, "rev-vdW-DF2": -0.4, "vdW-DF2": -0.44}, {"member": "TiN(111), with a full layer of O in the places of the next N, and H on one O in three", "note": "1.1 per nm²; Hf bonded to the surface's O at 2.02 Å, hydrogen-bonded; in r²SCAN+rVV10 its class is unchecked against measurements; in RPA its class is unchecked against measurements", "RPA": -1.15, "r²SCAN+rVV10": -1.36, "rev-vdW-DF2": -1.14, "vdW-DF2": -0.91}], "agreement": {"margin": 0.05, "all methods": {"on_each_member's_sign": {"agree": 3, "disagree": 0}, "on_each_pair's_order": {"agree": 2, "disagree": 1}}, "r²SCAN+rVV10 against RPA": {"on_each_member's_sign": {"agree": 3, "disagree": 0}, "on_each_pair's_order": {"agree": 3, "disagree": 0}, "mean_difference": -0.157, "mean_absolute_difference_as_percent_of_the_mean_size": 15.9, "mean_absolute_difference_in_changes_between_members_as_percent_of_their_mean_size": 16.0}, "rev-vdW-DF2 against RPA": {"on_each_member's_sign": {"agree": 3, "disagree": 0}, "on_each_pair's_order": {"agree": 3, "disagree": 0}, "mean_difference": 0.0333, "mean_absolute_difference_as_percent_of_the_mean_size": 3.4, "mean_absolute_difference_in_changes_between_members_as_percent_of_their_mean_size": 5.3}, "vdW-DF2 against RPA": {"on_each_member's_sign": {"agree": 3, "disagree": 0}, "on_each_pair's_order": {"agree": 2, "disagree": 1}, "mean_difference": 0.347, "mean_absolute_difference_as_percent_of_the_mean_size": 35.9, "mean_absolute_difference_in_changes_between_members_as_percent_of_their_mean_size": 87.2}}}]}